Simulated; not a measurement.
{"capacitor": "A film of polar (Pca2₁) Hf₀.₅Zr₀.₅O₂ (001), 8 cation planes thick, at the polar bulk's lattice, between V-ended VN(111) electrodes, polarised upwards, with one O moved from the film's outermost layer into the electrode at the top face", "model": "It's a periodic stack at 0 K, which starts as one domain with abrupt, coherent interfaces, though the search may move their outermost anions. One slab of the electrode joins the film's top to the next image's bottom, which shorts the capacitor. The cell's area is 79.2 Å², each plane has 6 of the film's cations, and the electrodes are strained onto it. The alloy is one ordered arrangement, with the same composition in every layer, so its gap can differ from a random alloy's. Unless a change is named, the film starts stoichiometric, with each face ending in half of a plane of O, one for each outermost cation. Polarisation is counted from the cubic fluorite's, with every O kept between its two planes of cations.", "method": "Plane-wave PAW DFT in VASP 6.6.1 at 520 eV, with 2 irreducible k-points, Gaussian smearing of 0.15 eV and no spin. For each face the learned potential PET-MAD proposed structures, from a basin-hopping search of the registry and the outermost atoms' places, at one orientation of the electrode. Where it found several low ones, they were ranked by three DFT steps each, in a film of 6 cation planes whose middle was held as in the bulk. The whole stack's atoms and its third cell vector were then relaxed in r²SCAN+rVV10, with PET-MAD proposing the steps. Every other method is a single point on that structure. In that relaxed stack PET-MAD tried 18 anions to take, 24 places for the atom and 100 starts in which it takes the site of one of the electrode's own non-metal atoms, which goes to the face. After three DFT steps its best starts had 0.93 eV, 1.20 eV and 0.00 eV over the one that was relaxed in r²SCAN+rVV10, as a neutral cell. The defect repeats every 79 Å² (1.3×10¹⁴ cm⁻²), with its nearest image 5.2 Å away. A defect can trade electrons with the electrodes, and a charged one is then a sheet of charge, which can cost more than a dilute one would. No atom enters or leaves the cell. Where atoms took each other's sites, the defect is given where it ended. The emptied site is carried with the cation planes beside it. The bands' shifts are those of the electrostatic potential at the cations. A barrier is the distance from the Fermi level to the film's band edge, extrapolated to its outermost cations along the straight line of the electrostatic potential at its middle's atoms, whose slope is the field. In a polar (001) fluorite that line is fitted with a tail from each face, which falls to 31% a plane, so its field is the one that the middle would have without the faces' distortions. r²SCAN+rVV10's edges are those of a crystal that repeats the film's middle, on a Γ-centred mesh and without spin–orbit coupling. A layer's offset is null where it lacks a fifth or more of the bulk's anions. The outermost layer has the O on both sides of the outermost cations.", "known_errors": "Against measurements of which electrode takes more oxygen from Hf₀.₅Zr₀.₅O₂, three of four pairs are in the right order, which just misses our mark. TiN rightly comes before RuO₂, Mo and Pt, but W wrongly comes after Pt, by 0.3 eV (9%). Faces of nearly the same energy can have very different barriers, and the search can miss a lower one. Between HfO₂, Hf₀.₅Zr₀.₅O₂ and ZrO₂ on one electrode, beyond the usual shift between those films, 30% of the barriers differed by over 0.25 eV (14% of their mean), and the worst by 2.5 eV, which can reverse the change on switching. So such a difference may come from the face that was found, and not from the film or electrode.", "numerical_checks": "The relaxation took 31 DFT points, and left a largest force of 0.052 eV/Å. A single point with spin ended with moments of up to 1.41 µB, on V, and an energy 2.451 eV a cell lower.", "doubts": ["Some of these results are doubtful; see the notes after them."], "the_film's_bulk": {"lattice": "stress-free", "atoms_in_its_cell": 12, "that_cell's_r²SCAN+rVV10_edges_A": [5.245, 5.035, 5.057], "angles_deg": [90.0, 90.0, 90.0], "gaps_eV": {"r²SCAN+rVV10": 4.59, "PBEsol": 4.03, "LDA": 3.97, "RPBE": 4.14, "TASK": 5.33, "HSE06": 5.75}, "the_polar_phase's_r²SCAN+rVV10_polarisation_across_the_film_uC_per_cm2": 54.7, "its_PBEsol_optical_permittivity": 5.22}, "the_electrodes": {"crystal": "rock-salt VN", "face": "V-ended VN(111)", "r²SCAN+rVV10_bulk_a_b_c_A": [4.097, 4.097, 4.097], "principal_strains_to_fit_the_film_percent": [4.5, 4.3], "atomic_planes": 9, "atoms_in_its_first_plane": {"V": 10}}, "an_exchange_of_atoms": "The moved O has taken the site of one of the electrode's N, which ended 0.3 Å from the emptied site, at a height of 18.8 Å. So the energy is that of this exchange, which can be several eV under that of a vacancy and an interstitial.", "energy_to_make_it_eV": {"r²SCAN+rVV10": 0.54, "PBEsol": 0.45, "LDA": 0.48, "RPBE": 0.43, "the_methods_agree_in_sign": "yes", "PBEsol_on_a_finer_k-mesh": 0.49, "r²SCAN+rVV10_with_spin": 0.49}, "without_the_defect": {"outcome": "It stays polar, with 108% of the bulk's polarisation across its middle.", "r²SCAN+rVV10_barriers_at_the_bottom_and_top_eV": {"for_electrons": [1.2, 1.68], "for_holes": [3.42, 2.94]}, "r²SCAN+rVV10_upward_field_MV_per_cm": 2.7}, "r²SCAN+rVV10_surroundings": {"the_emptied_site": {"height_above_the_bottom_cation_plane_A": 18.57, "its_nearest_atoms_before_A": "V 2.11; Hf 2.12; V 2.13; Zr 2.14; O 2.65; O 2.68; N 2.71; V 2.92", "and_after_A": "N 0.32; Zr 2.05; V 2.11; V 2.12; Hf 2.15; V 2.46; O 2.55; O 2.71"}, "the_moved_or_added_atom": {"height_above_the_bottom_cation_plane_A": 20.9, "its_nearest_atoms_A": "V 1.96; V 2.06; V 2.11; V 2.20; V 2.40; N 2.66; N 2.68; V 2.70", "Bader_charge_e": -1.32, "depth_past_the_electrode's_first_plane_of_metal_A": 0.81}, "electrons_that_the_electrode's_own_atoms_gain_at_the_bottom_and_top_by_Bader": [0.09, -0.02], "cation_planes_from_the_bottom": {"height_A": [0.0, 2.49, 5.02, 7.55, 10.07, 12.59, 15.1, 17.59], "cations'_offset_above_their_layer's_anions_A": [null, 0.3, 0.31, 0.31, 0.31, 0.32, 0.32, null], "that_offset_in_the_bulk_A": [0.29, 0.29, 0.29, 0.29, 0.29, 0.29, 0.29, 0.29], "states_at_the_Fermi_level_per_eV_and_cation": [0.1, 0.0046, 0.00047, 4.4e-05, 6e-05, 0.00068, 0.0077, 0.14], "cations'_mean_Bader_charge_e": [2.36, 2.67, 2.67, 2.67, 2.67, 2.67, 2.66, 2.16], "that_offset_without_the_defect_A": [null, 0.3, 0.31, 0.31, 0.31, 0.32, 0.32, null], "the_defect's_shift_of_the_bands_against_the_Fermi_level_eV": [0.0, -0.01, -0.01, -0.01, 0.0, -0.01, -0.01, -0.01]}}, "r²SCAN+rVV10_structure": {"formula": "O96Hf24Zr24V50N40", "cell_A": [[5.245, 0.0, 0.0], [0.005, 15.105, 0.0], [-2.371, -3.672, 31.698]], "only_these_atoms_are_printed": "those within 4.5 Å of the defect", "the_emptied_site_x_y_z_A": [1.71, 11.48, 18.57], "atoms_x_y_z_A": "Zr 2.50 12.66 15.02; Hf 5.03 9.95 15.12; O 3.23 10.88 15.60; O 0.70 11.69 15.67; O 4.05 13.64 16.35; O 1.41 14.06 16.36; O 3.89 8.58 16.46; O 1.20 9.06 16.49; Hf 0.30 12.68 17.47; Zr 2.88 14.97 17.60; Hf 0.06 7.58 17.60; Zr 2.73 9.97 17.65; O 4.18 11.29 17.99; N 1.47 11.45 18.77; V 4.85 11.44 19.85; V 4.36 14.67 20.01; V 1.73 12.96 20.08; V 4.49 8.46 20.24; V 1.85 10.21 20.26; O 3.09 11.58 20.90; N 0.02 13.10 20.98; N 2.73 8.52 21.04; N 2.67 14.46 21.06; N 0.09 10.01 21.10; V 1.18 8.48 22.28; V 3.72 13.16 22.29; V 0.79 11.64 22.31; V 0.87 14.42 22.37; V 3.72 9.84 22.43; N 1.88 10.07 23.28; N 1.90 12.94 23.34; N 4.38 11.57 23.35; N 4.53 8.43 23.39; N 4.35 14.65 23.42; V 0.12 13.18 24.42; V 2.63 11.35 24.63"}, "notes_on_the_results": {"doubts": ["An atom of N ended 0.3 Å from the emptied site, so the vacancy has changed its form.", "Atoms near the defect ended up to 2.6 Å from their sites, so the energy includes their moving, and it may be spread over several sites."]}, "run_times": ["r²SCAN+rVV10 relaxation of the film's bulk crystal in VASP (12 atoms): 974 s on 32 vCPUs (AMD EPYC).", "r²SCAN+rVV10, PBEsol, LDA, RPBE, TASK band edges of the film's bulk crystal in VASP (12 atoms): 110 s on 32 vCPUs (AMD EPYC).", "HSE06 band edges of the film's bulk crystal in VASP (12 atoms): 2,856 s on 32 vCPUs (AMD EPYC).", "r²SCAN+rVV10 Berry phases and PBEsol optical permittivity of the film's bulk crystal in VASP (12 atoms): 1,084 s on 32 vCPUs (AMD EPYC).", "r²SCAN+rVV10 relaxation of an electrode's bulk crystal in VASP (8 atoms): 736 s on 16 vCPUs (AMD EPYC).", "search for an interface's structure with the learned potential PET-MAD, 2 runs (162 atoms): 911 to 1,078 s each on 32 vCPUs (AMD EPYC).", "first relaxation of a capacitor with the learned potential PET-MAD, 8 runs (198 to 234 atoms): 27 to 54 s each on 8 vCPUs (AMD EPYC, Intel Xeon).", "r²SCAN+rVV10 relaxation of a capacitor in VASP, with steps from PET-MAD, 15 runs (198 to 234 atoms): 2,829 to 9,845 s each on 32 vCPUs (AMD EPYC, Intel Xeon).", "search for a defect's site with the learned potential PET-MAD, 2 runs (234 atoms): 524 to 604 s each on 32 vCPUs (AMD EPYC, Intel Xeon).", "r²SCAN+rVV10 single point of a capacitor in VASP, with Bader charges by critic2, 2 runs (234 atoms): 1,229 to 2,748 s each on 32 vCPUs (AMD EPYC, Intel Xeon).", "PBEsol, LDA, RPBE single points of a capacitor in VASP, 2 runs (234 atoms): 1,253 to 2,553 s each on 32 vCPUs (AMD EPYC).", "PBEsol single point of a capacitor in VASP, 2 runs (234 atoms): 975 to 1,887 s each on 32 vCPUs (AMD EPYC, Intel Xeon).", "r²SCAN+rVV10 single point of a capacitor with spin in VASP, 2 runs (234 atoms): 3,306 to 6,081 s each on 32 vCPUs (AMD EPYC, Intel Xeon).", "single points of a capacitor in VASP, with no result: 3,105 s on 32 vCPUs (AMD EPYC).", "r²SCAN+rVV10 band edges and Berry phase of a crystal that repeats the film's middle in VASP (12 atoms): 90 s on 32 vCPUs (Intel Xeon)."]}